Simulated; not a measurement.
{"formula": "Sr5P3F", "space_group": "P6_3/mcm", "property": "phonon spectrum", "method": {"name": "harmonic phonons by finite displacements in r²SCAN+rVV10", "program": "Our DFT code for the forces and phonopy 4.13 for the interpolation, with our own scripts for the force constants and sums", "known_error": "In our tests of r²SCAN, 11 of 136 crystals with a measured structure had an imaginary mode, and in 7 crystals whose lowest mode was at 20i to 73i cm⁻¹, VASP's lay within 9 cm⁻¹ of it."}, "notes": ["The force constants are from frozen waves at 4 distinct wavevectors, on a superlattice that is at least 13 Å across.", "The LO–TO splitting is from Born charges and ε∞ found by perturbation theory in our DFT code with r²SCAN.", "The optical frequencies at Γ are without the shift of the longitudinal modes.", "The zone's boundary is listed only where a wave doubles the cell.", "The dispersion's lines are in the reciprocal axes of the conventional cell, and run from Γ up to the wave that doubles the primitive cell. A point with * is interpolated, which is least sure for the lowest branches, and can make a real mode imaginary. At ζ = 0 the longitudinal modes have their shift for that direction. A mode with * that lies below the lowest calculated one may be the interpolation's own error.", "A negative frequency is an imaginary one.", "The remaining notes are on the crystal's structure and ground state.", "The gap in r²SCAN+rVV10 is typically 20 to 30% too narrow, by our tests."], "caution": "Some of these results are doubtful; see the notes after them.", "structure": {"cell": {"a": 8.726, "c": 6.895}, "sites": [["Sr", "4d", "1/3", "2/3", 0], ["Sr", "6g", 0.2471, 0, 0.25], ["P", "6g", 0.6078, 0, 0.25], ["F", "2b", 0, 0, 0]], "relaxed_in": "r²SCAN+rVV10", "starting_structure": "a guess, made by putting other elements into another crystal's structure, and relaxing or resizing it with learned potentials"}, "values": {"has_imaginary_modes": true, "most_imaginary_frequency_cm-1": -20, "most_imaginary_at": "Γ", "highest_frequency_cm-1": 311, "optical_frequencies_at_gamma_cm-1": [-20, -20, 34, 60, 60, 75, 75, 89, 95, 96, 100, 100, 106, 106, 106, 106, 112, 112, 114, 117, 128, 128, 135, 135, 143, 145, 158, 166, 169, 169, 180, 182, 182, 184, 184, 184, 187, 187, 210, 221, 221, 226, 226, 226, 234, 251, 259, 259, 266, 266, 267], "highest_longitudinal_frequency_at_gamma_cm-1": 311, "frequencies_at_zone_boundary_cm-1": {"M": [-19, 40, 41, 51, 60, 61, 65, 67, 72, 78, 84, 88, 93, 96, 96, 99, 100, 108, 109, 111, 111, 115, 116, 118, 134, 140, 142, 144, 146, 148, 150, 164, 169, 172, 175, 177, 182, 190, 190, 191, 196, 205, 221, 224, 225, 227, 241, 244, 250, 264, 265, 271, 289, 298], "L": [45, 45, 50, 50, 51, 51, 78, 78, 81, 81, 89, 89, 102, 102, 102, 102, 114, 114, 117, 117, 120, 120, 131, 131, 132, 132, 134, 134, 144, 144, 160, 160, 168, 168, 170, 170, 172, 172, 196, 196, 196, 196, 224, 224, 238, 238, 239, 239, 261, 261, 262, 262, 270, 270], "A": [51, 51, 51, 51, 59, 59, 59, 59, 72, 72, 89, 89, 89, 89, 101, 101, 116, 116, 116, 116, 123, 123, 127, 127, 145, 145, 145, 145, 150, 150, 159, 159, 159, 159, 173, 173, 190, 190, 190, 190, 224, 224, 224, 224, 224, 224, 244, 244, 247, 247, 260, 260, 260, 260]}, "dispersion_cm-1": {"(ζ, 0, 0)": {"ζ = 0": [-20, -20, 0, 0, 0, 34, 60, 60, 75, 75, 89, 95, 97, 100, 100, 106, 106, 106, 106, 112, 114, 115, 117, 128, 128, 135, 143, 145, 147, 158, 166, 169, 169, 180, 182, 184, 184, 184, 184, 187, 187, 210, 221, 226, 226, 226, 234, 251, 259, 259, 265, 266, 267, 311], "ζ = 1/6*": [-21, -6, 23, 25, 38, 40, 59, 61, 74, 76, 91, 92, 96, 96, 100, 101, 104, 104, 107, 112, 113, 116, 117, 129, 134, 136, 143, 144, 145, 158, 162, 165, 166, 179, 181, 181, 184, 185, 186, 189, 189, 209, 221, 226, 226, 227, 235, 251, 253, 261, 266, 267, 273, 309], "ζ = 1/4*": [-21, 20, 30, 36, 43, 57, 59, 62, 73, 78, 89, 89, 92, 96, 99, 100, 101, 102, 107, 112, 113, 116, 117, 131, 137, 139, 140, 143, 145, 155, 157, 164, 167, 178, 178, 179, 184, 187, 187, 190, 191, 208, 221, 225, 226, 227, 237, 250, 251, 262, 266, 269, 278, 306], "ζ = 1/2": [-19, 40, 41, 51, 60, 61, 65, 67, 72, 78, 84, 88, 93, 96, 96, 99, 100, 108, 109, 111, 111, 115, 116, 118, 134, 140, 142, 144, 146, 148, 150, 164, 169, 172, 175, 177, 182, 190, 190, 191, 196, 205, 221, 224, 225, 227, 241, 244, 250, 264, 265, 271, 289, 298]}, "(ζ, ζ, 0)": {"ζ = 0": [-20, -20, 0, 0, 0, 34, 60, 60, 75, 75, 89, 95, 97, 100, 100, 106, 106, 106, 106, 112, 114, 115, 117, 128, 128, 135, 143, 145, 147, 158, 166, 169, 169, 180, 182, 184, 184, 184, 184, 187, 187, 210, 221, 226, 226, 226, 234, 251, 259, 259, 265, 266, 267, 311], "ζ = 1/12*": [-21, -11, 21, 22, 35, 37, 59, 61, 74, 75, 91, 93, 96, 98, 99, 101, 105, 105, 107, 112, 114, 116, 117, 129, 133, 135, 143, 145, 145, 158, 164, 165, 167, 180, 181, 182, 184, 185, 186, 188, 189, 210, 221, 226, 226, 226, 235, 251, 255, 260, 266, 268, 271, 309], "ζ = 1/3*": [-16, 44, 44, 55, 55, 67, 67, 71, 71, 71, 83, 88, 88, 94, 96, 96, 106, 106, 112, 112, 114, 116, 118, 125, 125, 139, 139, 143, 146, 146, 151, 162, 174, 174, 174, 176, 176, 188, 190, 190, 202, 202, 224, 225, 225, 226, 242, 242, 256, 256, 264, 283, 290, 290], "ζ = 1/2": [-19, 40, 41, 51, 60, 61, 65, 67, 72, 78, 84, 88, 93, 96, 96, 99, 100, 108, 109, 111, 111, 115, 116, 118, 134, 140, 142, 144, 146, 148, 150, 164, 169, 172, 175, 177, 182, 190, 190, 191, 196, 205, 221, 224, 225, 227, 241, 244, 250, 264, 265, 271, 289, 298]}, "(0, 0, ζ)": {"ζ = 0": [-20, -20, 0, 0, 0, 60, 60, 66, 75, 75, 89, 95, 100, 100, 106, 106, 106, 106, 111, 112, 112, 114, 117, 128, 128, 135, 135, 145, 158, 166, 169, 169, 180, 182, 182, 184, 184, 184, 187, 187, 210, 221, 221, 226, 226, 226, 226, 234, 251, 259, 259, 266, 266, 267], "ζ = 1/4*": [22, 22, 34, 34, 44, 60, 60, 73, 73, 85, 86, 94, 94, 96, 96, 106, 107, 109, 113, 113, 116, 116, 121, 137, 137, 137, 137, 145, 159, 159, 162, 163, 164, 178, 178, 181, 186, 186, 189, 189, 218, 222, 222, 225, 226, 226, 232, 237, 249, 259, 259, 261, 264, 264], "ζ = 1/2": [51, 51, 51, 51, 59, 59, 59, 59, 72, 72, 89, 89, 89, 89, 101, 101, 116, 116, 116, 116, 123, 123, 127, 127, 145, 145, 145, 145, 150, 150, 159, 159, 159, 159, 173, 173, 190, 190, 190, 190, 224, 224, 224, 224, 224, 224, 244, 244, 247, 247, 260, 260, 260, 260]}}, "density_of_states": {"bin_width_cm-1": 20, "percent_of_modes": [0, 2, 7, 7, 11, 12, 8, 9, 10, 8, 2, 8, 6, 7, 1, 0], "percent_imaginary": 0.6}, "mean_frequency_cm-1": null, "zero_point_energy_meV_per_atom": null, "vibrational_entropy_J_per_K_mol_atoms": null, "isochoric_heat_capacity_J_per_K_mol_atoms": null}, "ground_state": {"method": "r²SCAN+rVV10", "program": "our DFT code", "energy_above_hull_meV_per_atom": 0, "magnetic_order": "none"}, "notes_on_the_results": {"notes": ["There are imaginary modes at 2 of the 4 wavevectors that were calculated. The lowest calculated mode is 20i cm⁻¹ at Γ. It has 97% of its kinetic energy on Sr, and moves the atoms mostly along c. Sr moves furthest. So the crystal would probably distort at 0 K, unless zero-point motion prevents it. Heat can make such a structure stable, which harmonic phonons can't show.", "The sums over the modes don't count as values, since they need every mode to be real. With every imaginary mode, which is 0.6% of all, taken as a real one of the same size, the sums over the zone give a mean frequency of 149 cm⁻¹, a zero-point energy of 27.7 meV per atom, and at 298 K an entropy of 37.2 and a heat capacity of 23.7 J/(K·mol of atoms)."]}, "run_times": {"this_property": ["Our DFT code, r²SCAN+rVV10 single point (18 atoms, 72 k-points): 26 s on 4 vCPUs (AMD EPYC).", "Our DFT code, r²SCAN+rVV10 single point, 29 runs: from 15 s (18 atoms, 72 k-points) to 44 s (36 atoms, 36 k-points) on 16 vCPUs (AMD EPYC), summing to 15 min.", "Our DFT code, r²SCAN DFPT permittivity and Born charges with their ground state (18 atoms, 80 k-points, 175-point k-mesh for the density and further k-points of its own for the field's response): 75 s on 16 vCPUs (AMD EPYC).", "phonopy, phonon spectrum and thermal properties from given force constants (18 atoms): 3 s on 4 vCPUs (AMD EPYC).", "phonopy, phonon density of states from given force constants (18 atoms): 2 s on 4 vCPUs (AMD EPYC).", "phonopy, phonon dispersion from given force constants (18 atoms): 2 s on 4 vCPUs (AMD EPYC).", "Together these used 4.4 vCPU-hours."]}}